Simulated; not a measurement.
{"formula": "Ca3Rh2Pt2Ge4", "space_group": "Immm", "property": "Bader charges", "method": {"name": "r²SCAN, with Bader's analysis of the density", "program": "our DFT code", "known_error": "In our tests on over 100 crystals, our DFT code's and VASP's mean charges of an element differed by 0.01 e in the median, and by about 0.3 e at most, in perchlorates, where our DFT code's match a calculation with all the electrons."}, "notes": ["Sites are numbered by element in the order of the structure's list, and are given only where an element's atoms differ by 0.05 e or more.", "A Bader charge is not an oxidation state: in a salt it's usually smaller, and in an alloy it also counts how the atoms share the space.", "Our own script averages the atoms' charges, and gives any maximum of the density on a bond between two like atoms of a non-metal or metalloid to those atoms.", "Electrons between the atoms, as in an electride, count as an atom's unless the density has a maximum there.", "The values leave out spin–orbit coupling."], "structure": {"cell": {"a": 4.173, "b": 4.193, "c": 24.783}, "sites": [["Ca", "2a", 0, 0, 0], ["Ca", "4j", 0.5, 0, 0.3546], ["Rh", "4i", 0, 0, 0.2494], ["Pt", "4j", 0.5, 0, 0.0991], ["Ge", "4i", 0, 0, 0.4512], ["Ge", "4j", 0.5, 0, 0.1983]], "relaxed_in": "r²SCAN", "starting_structure": "a guess, made by putting other elements into another crystal's structure, and relaxing or resizing it with learned potentials"}, "values": {"mean_charges_e": {"Ca": 1.45, "Rh": -0.63, "Pt": -1.34, "Ge": -0.1}, "charges_of_unlike_sites_e": {"Ge1": -0.35, "Ge2": 0.14}, "mean_basin_volumes_Å3": {"Ca": 13.5, "Rh": 19.9, "Pt": 29.0, "Ge": 19.6}}, "ground_state": {"method": "r²SCAN", "program": "our DFT code", "energy_above_hull_meV_per_atom": 0, "magnetic_order": "none"}, "run_times": {"this_property": ["Our DFT code, r²SCAN single point with Bader charges (11 atoms, 400 k-points): 26 s on 4 vCPUs (AMD EPYC)."]}}